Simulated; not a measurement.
{"series": "Adsorption of the chlorosilanes on bare monoclinic HfO₂(-111), beyond DFT", "what_changes": "the number of Cl", "about": "These values are gathered from the members' own records, and the series may have further members that aren't given here. A pair of members is compared in the methods that have both. The methods disagree on it if two put it in opposite orders, each by more than any stated margin, and it's otherwise too close to tell if one is within that margin. Signs are counted likewise. A percentage is null where the mean size is within the margin. Agreement between methods doesn't show that they're right.", "quantities": [{"quantity": "adsorption energy, in eV", "methods_and_checks": ["Plane-wave PAW DFT, with one adsorbate in a periodic slab's cell. A learned potential proposed the poses, r²SCAN+rVV10 relaxed the best, and the other functionals took its lowest structure, which they relaxed again on metals and left as it was elsewhere, so another form may be lower in them. Each value is for the lowest structure found in which the adsorbate stays whole, counted from the clean slab and the free adsorbate, and is negative for binding. A member that reacted in every start, or in effect in its lowest structure, is missing. Reactions weren't searched for and no barrier was calculated, so a member with no remark on a lower product may be only metastable too. Members can also differ in their cell, as each one's coverage shows, and unlike surfaces in their slab's thickness and in how fully they're ended. The methods beyond DFT are single points on r²SCAN+rVV10's structures. The RPA takes the whole slab and PBEsol's orbitals, and rSE adds renormalised single excitations. A CCSD(T)-corrected value is RPA+rSE's on the slab, or failing that r²SCAN+rVV10's, plus CCSD(T)'s difference from it on a capped cluster."], "members": [{"member": "SiH4", "note": "0.8 per nm²; Si bonded to the surface's O at 1.73 Å; the search also met a lower product of a reaction, at -0.92 eV in r²SCAN+rVV10; in r²SCAN+rVV10 its class is unchecked against measurements; in RPA+rSE its class is unchecked against measurements", "RPA+rSE": -0.72, "RPA": -0.53, "r²SCAN+rVV10": -0.8, "rev-vdW-DF2": -0.51, "RPBE-D3": -0.36, "HSE06-D3": -0.94, "ωB97M-V": -0.79}, {"member": "SiCl4", "note": "0.8 per nm²; Cl bonded to the surface's Hf at 2.66 Å; the search also met a lower product of a reaction, at -2.96 eV in r²SCAN+rVV10; in r²SCAN+rVV10 its class is unchecked against measurements; in RPA+rSE its class is unchecked against measurements", "RPA+rSE": -1.74, "RPA": -1.52, "r²SCAN+rVV10": -1.8, "rev-vdW-DF2": -1.46, "RPBE-D3": -1.17, "HSE06-D3": -2.06, "ωB97M-V": -1.92}], "agreement": {"margin": 0.05, "all methods": {"on_each_member's_sign": {"agree": 2, "disagree": 0}, "on_each_pair's_order": {"agree": 1, "disagree": 0}}, "RPA against RPA+rSE": {"on_each_member's_sign": {"agree": 2, "disagree": 0}, "on_each_pair's_order": {"agree": 1, "disagree": 0}, "mean_difference": 0.205, "mean_absolute_difference_as_percent_of_the_mean_size": 16.7, "mean_absolute_difference_in_changes_between_members_as_percent_of_their_mean_size": 2.9}, "r²SCAN+rVV10 against RPA+rSE": {"on_each_member's_sign": {"agree": 2, "disagree": 0}, "on_each_pair's_order": {"agree": 1, "disagree": 0}, "mean_difference": -0.07, "mean_absolute_difference_as_percent_of_the_mean_size": 5.7, "mean_absolute_difference_in_changes_between_members_as_percent_of_their_mean_size": 2.0}, "rev-vdW-DF2 against RPA+rSE": {"on_each_member's_sign": {"agree": 2, "disagree": 0}, "on_each_pair's_order": {"agree": 1, "disagree": 0}, "mean_difference": 0.245, "mean_absolute_difference_as_percent_of_the_mean_size": 19.9, "mean_absolute_difference_in_changes_between_members_as_percent_of_their_mean_size": 6.9}, "RPBE-D3 against RPA+rSE": {"on_each_member's_sign": {"agree": 2, "disagree": 0}, "on_each_pair's_order": {"agree": 1, "disagree": 0}, "mean_difference": 0.465, "mean_absolute_difference_as_percent_of_the_mean_size": 37.8, "mean_absolute_difference_in_changes_between_members_as_percent_of_their_mean_size": 20.6}, "HSE06-D3 against RPA+rSE": {"on_each_member's_sign": {"agree": 2, "disagree": 0}, "on_each_pair's_order": {"agree": 1, "disagree": 0}, "mean_difference": -0.27, "mean_absolute_difference_as_percent_of_the_mean_size": 22.0, "mean_absolute_difference_in_changes_between_members_as_percent_of_their_mean_size": 9.8}, "ωB97M-V against RPA+rSE": {"on_each_member's_sign": {"agree": 2, "disagree": 0}, "on_each_pair's_order": {"agree": 1, "disagree": 0}, "mean_difference": -0.125, "mean_absolute_difference_as_percent_of_the_mean_size": 10.2, "mean_absolute_difference_in_changes_between_members_as_percent_of_their_mean_size": 10.8}}}]}